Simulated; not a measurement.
{"property": "energy of slip along a plane", "host": "ZnTe", "host_structure": "zinc-blende", "slip": "slip by 1/2[1 -1 0] on (1 1 1), in the shuffle set", "condition": "−3% of normal strain", "series": ["The slip by 1/2[1 -1 0] on (1 1 1), in the shuffle set in zinc-blende ZnTe, by normal strain"], "definition": "It's the generalised stacking-fault energy: the excess over the perfect crystal, for each unit of area, as the crystal above a plane slips on that below. Its highest value is the unstable fault energy, and isn't a dislocation's Peierls barrier. On the straight path the atoms and the cell relax only along the normal. Its second half mirrors its first. On the free path they also relax sideways, at right angles to the vector. No atom relaxes along the vector, and the plane keeps its smallest cell, so a lower route may exist. The strain lies along the normal, with the plane's lattice held. Every functional's energy is at r²SCAN's constant normal stress, and counts the work done against that, which is most of the strain's effect, so their agreement on it says little.", "method": "r²SCAN, with plane waves and PAW, in a leaning periodic cell of 12 atoms with no vacuum, and one slip plane in its 21 Å. The learned potential PET-MAD mapped 165 shifts, up to 1.5 Å to either side of the straight path, in the unstrained neutral crystal. Its lowest route gave the free path's starts. The plane waves faded out smoothly about a cutoff of 360 eV, with Gaussian smearing of 0.05 eV, and energies are taken to zero width. It was relaxed on 6×6×1 (generalised) k-points, and its energy is on 11×11×1 (generalised). The DFT code's search for lower electronic states ran on each final structure, and included magnetic ones. HSE06, PBEsol and LDA repeated the highest points as single points on r²SCAN's structures, at 300, 300 and 300 eV. The structures were scaled by 0.992 for PBEsol and 0.981 for LDA, which brings the pure host to that functional's own volume. HSE06 took the coarser mesh, and its energies add r²SCAN's change from that to the finer one. There is no spin–orbit coupling, and no vibration or temperature. Neighbours are listed out to 3.23 Å, or to 1.22 times the nearest one's distance if that is more.", "known_errors": "The energy of slip hasn't been checked against measurements. Cells half as long again moved six curves' tops by 0.3% on average. A search on a wider grid, with about four times the points, found no lower unbroken path for any of 20 curves drawn at random. The effect of strain or of carriers hasn't been checked against measurements.", "geometry_r2SCAN": {"vector_in_the_printed_cells_ang": [2.162, -3.744, 0.0], "its_length_ang": 4.324, "gap_between_the_atomic_planes_ang": 2.606}, "straight_path": {"highest_energy_mJ_per_m2": {"r2SCAN": 791, "HSE06": 758, "PBEsol": 719, "LDA": 766}, "agreement": "The methods agree on the sign. They span 72, or 9% of their mean size.", "its_share_of_the_vector": 0.5, "steepest_slope_r2SCAN_GPa": 6.25, "curve_r2SCAN": {"share_of_the_vector": [0.062, 0.125, 0.188, 0.25, 0.312, 0.375, 0.438, 0.5], "energy_mJ_per_m2": [17.2, 69.6, 159, 284, 441, 607, 740, 791], "restoring_stress_GPa": [1.28, 2.6, 3.98, 5.29, 6.17, 5.86, 3.66, 0.0], "expansion_along_the_normal_ang": [0.0, -0.01, -0.01, -0.02, -0.01, 0.0, 0.03, 0.05], "gap_on_the_mesh_eV": [2.17, 2.15, 2.12, 2.07, 1.91, 1.66, 1.5, 1.38], "shortest_distance_across_the_plane_ang": ["Zn–Te 2.61", "Zn–Te 2.63", "Zn–Te 2.66", "Zn–Te 2.72", "Zn–Te 2.80", "Zn–Te 2.93", "Zn–Te 3.11", "Zn–Te 3.30"]}, "at_the_highest_point_r2SCAN": {"on_the_coarser_mesh_mJ_per_m2": 792, "nearest_inequivalent_atoms": [{"element": "Zn", "height_ang": -4.76, "neighbours_ang": "1 Te at 2.618, 3 Te at 2.625", "bader_charge_e": 0.58}, {"element": "Te", "height_ang": -2.15, "neighbours_ang": "1 Zn at 2.618, 3 Zn at 2.654", "bader_charge_e": -0.55}, {"element": "Zn", "height_ang": -1.24, "neighbours_ang": "3 Te at 2.654", "bader_charge_e": 0.66}, {"element": "Te", "height_ang": 1.24, "neighbours_ang": "3 Zn at 2.652", "bader_charge_e": -0.7}, {"element": "Zn", "height_ang": 2.14, "neighbours_ang": "1 Te at 2.606, 3 Te at 2.652", "bader_charge_e": 0.6}, {"element": "Te", "height_ang": 4.75, "neighbours_ang": "1 Zn at 2.606, 3 Zn at 2.622", "bader_charge_e": -0.58}], "cell_ang": [[4.323, 0.0, 0.0], [2.162, 3.744, 0.0], [-1.081, 1.872, 20.593]], "atoms_ang": ["Te 2.162 1.248 1.281", "Zn 4.323 2.496 2.089", "Te 4.323 2.496 4.705", "Zn 2.162 3.744 5.517", "Te 2.162 3.744 8.135", "Zn 2.162 1.248 9.037", "Te 1.081 3.120 11.524", "Zn 3.243 4.368 12.421", "Te 3.243 4.368 15.027", "Zn 3.243 1.872 15.830", "Te 3.243 1.872 18.448", "Zn 1.081 3.120 19.258"]}}, "free_path": {"highest_energy_mJ_per_m2": {"r2SCAN": 661, "HSE06": 638, "PBEsol": 589, "LDA": 629}, "agreement": "The methods agree on the sign. They span 72, or 11% of their mean size.", "its_share_of_the_vector": 0.5, "curve_r2SCAN": {"share_of_the_vector": [0.062, 0.125, 0.188, 0.25, 0.312, 0.375, 0.438, 0.5, 0.562, 0.625, 0.688, 0.75, 0.812, 0.875, 0.938], "energy_mJ_per_m2": [17.2, 68.5, 153, 266, 399, 530, 626, 661, 626, 530, 399, 266, 153, 68.5, 17.2], "restoring_stress_GPa": [1.27, 2.52, 3.7, 4.64, 5.05, 4.43, 2.54, 0.0, -2.54, -4.43, -5.05, -4.64, -3.7, -2.52, -1.27], "expansion_along_the_normal_ang": [0.0, -0.01, -0.02, -0.04, -0.06, -0.09, -0.11, -0.11, -0.11, -0.09, -0.06, -0.04, -0.02, -0.01, 0.0], "move_to_the_side_ang": [-0.02, -0.07, -0.14, -0.25, -0.39, -0.55, -0.71, -0.77, -0.71, -0.55, -0.39, -0.25, -0.14, -0.07, -0.02], "gap_on_the_mesh_eV": [2.17, 2.15, 2.13, 2.1, 1.8, 1.54, 1.37, 1.27, 1.37, 1.54, 1.8, 2.1, 2.13, 2.15, 2.17], "shortest_distance_across_the_plane_ang": ["Zn–Te 2.61", "Zn–Te 2.63", "Zn–Te 2.66", "Zn–Te 2.71", "Zn–Te 2.79", "Zn–Te 2.91", "Zn–Te 3.07", "Zn–Te 3.26", "Zn–Te 3.07", "Zn–Te 2.91", "Zn–Te 2.79", "Zn–Te 2.71", "Zn–Te 2.66", "Zn–Te 2.63", "Zn–Te 2.61"]}, "at_the_highest_point_r2SCAN": {"on_the_coarser_mesh_mJ_per_m2": 663, "nearest_inequivalent_atoms": [{"element": "Zn", "height_ang": -4.65, "neighbours_ang": "1 Te at 2.615, 2 Te at 2.623, 1 Te at 2.631", "bader_charge_e": 0.59}, {"element": "Te", "height_ang": -2.04, "neighbours_ang": "1 Zn at 2.601, 1 Zn at 2.615, 2 Zn at 2.663", "bader_charge_e": -0.56}, {"element": "Zn", "height_ang": -1.17, "neighbours_ang": "1 Te at 2.601, 2 Te at 2.663", "bader_charge_e": 0.66}, {"element": "Te", "height_ang": 1.17, "neighbours_ang": "1 Zn at 2.628, 2 Zn at 2.680", "bader_charge_e": -0.71}, {"element": "Zn", "height_ang": 2.1, "neighbours_ang": "1 Te at 2.601, 1 Te at 2.628, 2 Te at 2.680", "bader_charge_e": 0.6}, {"element": "Te", "height_ang": 4.7, "neighbours_ang": "1 Zn at 2.601, 3 Zn at 2.622", "bader_charge_e": -0.59}], "cell_ang": [[4.323, 0.0, 0.0], [2.162, 3.744, 0.0], [-1.745, 1.489, 20.433]], "atoms_ang": ["Te 2.253 1.300 1.362", "Zn 4.414 2.548 2.171", "Te 4.430 2.558 4.785", "Zn 2.274 3.809 5.599", "Te 2.169 3.749 8.211", "Zn 2.131 1.231 9.078", "Te 0.462 2.763 11.423", "Zn 2.592 3.993 12.350", "Te 2.674 4.040 14.950", "Zn 2.675 1.544 15.754", "Te 2.671 1.542 18.370", "Zn 0.509 2.790 19.180"]}}, "perfect_crystal_r2SCAN": {"space_group": "F-43m (216)", "unstrained_cell_to_which_the_indices_refer": {"a_ang": 6.114, "b_ang": 6.114, "c_ang": 6.114, "alpha": 90.0, "beta": 90.0, "gamma": 90.0}, "bulk_modulus_at_fixed_shape_and_sites_GPa": 50, "unstrained_gap_eV": 1.8, "stress_xx_yy_zz_GPa_tension_positive": [-0.9, -0.9, -3.0], "atoms": [{"element": "Te", "neighbours_ang": "1 Zn at 2.606, 3 Zn at 2.627", "bader_charge_e": -0.6}, {"element": "Zn", "neighbours_ang": "1 Te at 2.606, 3 Te at 2.627", "bader_charge_e": 0.6}]}, "run_times": ["r²SCAN relaxation of the perfect crystal, in the DFT code (2 atoms): 9 s on 8 vCPUs (AMD EPYC).", "a search of paths of slip on the learned potential PET-MAD (8 atoms): 22 s on 16 vCPUs (AMD EPYC).", "r²SCAN single points of the perfect crystal, in the DFT code (12 atoms): 22 s on 8 vCPUs (Intel Xeon).", "r²SCAN relaxations and single points along a slip, in the DFT code, 3 runs (12 atoms): 86 to 620 s each on 16 vCPUs (AMD EPYC, Intel Xeon Platinum 8488C).", "HSE06 single points on r²SCAN's structures, in the DFT code (12 atoms): 120 s on 16 vCPUs (Intel Xeon).", "PBEsol search for the perfect crystal's volume, in the DFT code (2 atoms): 5 s on 8 vCPUs (AMD EPYC).", "PBEsol single points on r²SCAN's structures, in the DFT code (12 atoms): 54 s on 16 vCPUs (Intel Xeon 6975P-C).", "LDA search for the perfect crystal's volume, in the DFT code (2 atoms): 3 s on 8 vCPUs (AMD EPYC).", "LDA single points on r²SCAN's structures, in the DFT code (12 atoms): 50 s on 16 vCPUs (Intel Xeon 6975P-C)."]}